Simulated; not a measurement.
{"material": "Fm-3m Au(110) on C2/c LiTa₃O₈(110)", "family": "metals on semiconductors and insulators", "design": {"substrate": "LiTa3O8", "film": "Au", "fit": 1}, "method": "One abrupt interface between two stoichiometric slabs in vacuum, at 0 K, with the film strained to the substrate. Indices are on the axes of each space group's standard setting. Each crystal was relaxed beforehand in r²SCAN+rVV10 in VASP. The learned potential PET-MAD ranked its faces and endings, and with D3 chose the arrangement, and but for magnetic metals and some other magnets set the film's thinning and inner displacements and each slab's far face, which DFT holds as they are. r²SCAN+rVV10 in our DFT code (PAW, 480 eV, dipole correction) relaxed up to 6 Å on each side of the interface, and the same atoms of each slab alone, for up to three pairs of endings. The values are those of the pair with the highest work of separation less the cost of its two cuts, which is the potential's less what the bare slabs gain in DFT. Band edges are those of the unstrained bulk crystals in HSE06, plus any spin–orbit shift from r²SCAN in VASP, lined up by the atoms' potentials in each slab's middle, and followed to the interface along any field there.", "check_against_measurements": {"summary": "The barriers were compared with published measurements on 249 pairs, whatever face was measured and with a pair's two barriers related by its measured gap, and were 0.45 eV off for electrons and 0.53 for holes (root mean square), with the largest misses on wide gaps. Their differences between two substrates under one metal beat predicting none, though for electrons only narrowly without the gaps of over 5 eV, but those between two metals on one substrate didn't: they were 0.44 eV off against 0.38, though 70% of those measured at 0.2 eV or more had the right sign. The works were compared with those of 62 pairs, mostly from liquid drops on ceramics or glass and then raised by 28% (the median by which the solid metals' calculated surface energies exceed their liquids' measured surface tensions), and were 0.76 J/m² too high on average, most of all on nitrides, SiC and diamond, and their differences were worse than predicting none (1.04 against 0.54 J/m²). The dipole is unchecked. Where two metals' barriers were calculated to differ by 0.65 eV or more, the measured difference was typically a third of that, so a ranking of metals is the calculation's, and may not hold in real contacts. The 25 electron barriers that were calculated at 0.6 eV or less, with 1.5 eV or more for holes, were 0.5 eV too low on average. About a fifth of the library was added after this comparison: most of its magnets, ordered alloys and semimetals, every crystal of over 24 atoms, and those with Pr, Nd or a noble gas. Eleven electron barriers with those metals, seven of them Cr's, were then 0.77 eV off, or 0.43 without Cr on BN, which was 2.2 eV too low. Three more were stopped unfinished.", "properties": {"electron barrier": {"bar": "missed, with an error in a change of substrate of 0.63 eV, against a bar of 0.40 and 1.31 for predicting no change", "least_change_taken_as_resolved": "0.65 eV"}, "hole barrier": {"bar": "missed, with an error in a change of substrate of 0.80 eV, against a bar of 0.40 and 1.71 for predicting no change", "least_change_taken_as_resolved": "0.8 eV"}}, "failed": {"a barrier's change between two metals on one substrate": "an error of 0.44 eV, against a bar of 0.40 and 0.38 for predicting no change", "work of separation": "an error in a change of 1.04 J/m², against a bar of 0.45 and 0.54 for predicting no change"}}, "known_limit": "Against measurements of liquid metals on crystals with a gap, this method's works of separation did worse than predicting no change. They are those of ideal, clean faces, and can be many times the measured ones, above all on diamond, SiC and nitrides.", "warnings": ["Nothing tests how far the two crystals would react in time, or whether this interface could be grown. Other faces, endings or oxygen contents can give very different values."], "caution": "Some of these results are doubtful; see the notes after them.", "substrate": {"formula": "LiTa3O8", "space_group": "C2/c", "lattice_lengths_A": [9.385, 11.5, 5.027], "face": "(110)", "cells_in_the_ending": 1, "outer_planes_before_relaxing": "Li, O at 0.6 Å, O at 1.8 Å, TaO at 2.4 Å (the cut goes through a plane of O₂, and leaves it partly filled, with O)", "on_the_relaxed_bare_face": "each element's outermost atom lies at a depth of 0.0 Å for O, 0.1 Å for Li and 1.6 Å for Ta", "hse06_gap_eV": 4.91, "r2scan_rvv10_gap_without_spin_orbit_coupling_eV": 3.9, "spin_orbit_coupling_included": true, "bare_ionisation_energy_eV": 7.64, "bare_electron_affinity_eV": 2.73}, "film": {"formula": "Au", "space_group": "Fm-3m", "lattice_lengths_A": [4.112, 4.112, 4.112], "face": "(110)", "cells_in_the_ending": 1, "outer_planes_before_relaxing": "Au, Au at 1.5 Å, Au at 2.9 Å", "note": "The lattice lengths are the unstrained crystal's, and the bare levels the strained film's.", "bare_work_function_eV": 4.92}, "fit": "3 cells of Au(110) on 1 of LiTa₃O₈(110), with [1-1-2] along [001], in 37.3 Å² and 96 atoms; the film is strained by +4.2% and −0.2% in the plane and −2.2% along its normal", "values": {"electron_barrier_eV": 0.98, "hole_barrier_eV": 3.92, "work_of_separation_J_per_m2": 0.48, "shortest_distance_across_A": 2.37, "interface_dipole_eV": 1.21}, "standard_errors": {}, "definitions": {"electron_barrier_eV": "The substrate's conduction edge less the Fermi level.", "hole_barrier_eV": "The Fermi level less the substrate's valence edge.", "work_of_separation_J_per_m2": "The energy to part the interface into two relaxed slabs, with the film still strained.", "shortest_distance_across_A": "The shortest distance between an atom of the substrate and one of the film.", "interface_dipole_eV": "How far joining raises the film's levels against the substrate's, from where a common vacuum level puts them."}, "search": ["the learned potential PET-MAD, with D3's dispersion, relaxed 32 placings of 2 pairs of endings, and has a work of separation of 0.56 J/m² for this one", "LiTa₃O₈ ends, before relaxing and in one cell of its face, in Li, O at 0.6 Å, O at 1.8 Å, TaO at 2.4 Å (the cut goes through a plane of O₂, and leaves it partly filled, with O)"], "other_endings": ["in the same DFT with LiTa₃O₈ ending in O, O at 1.3 Å, LiTaO at 1.8 Å, O at 2.1 Å (the cut goes through a plane of O₂, and leaves it partly filled, with O), which ranks 0.03 J/m² behind: electron barrier 0.23 eV, hole barrier 4.68 eV, dipole −0.38 eV and work of separation 0.45 J/m², with a bare ionisation energy of 9.98 eV for LiTa₃O₈ and Au–O nearest across (its joined cell's furthest atom, of O, moved 0.30 Å; less sure, for charge in r²SCAN's own bands)"], "bonding": "shortest distance across 2.37 Å (Au–O, the film's atom first); contacts within 1.17 times their covalent radii and 0.7 Å of both atoms' shortest: Au–Li 5.4 per nm² at 2.77–3.01 Å", "structure": {"cell_A": [[5.027, 0.0, 0.0], [-0.063, 7.421, 0.0], [0.0, 0.0, 48.0]], "symbols": "Li O O Ta O O O O Ta Ta O O O O Ta Ta O O O O Li Ta O O O O Ta Li O O O O Ta Ta O O O O Ta Ta O O O O Li Ta O O O O Ta Li O O O O Ta Ta O O O O Ta Ta O O O O Ta O O Li Au Au Au Au Au Au Au Au Au Au Au Au Au Au Au Au Au Au Au Au Au Au Au Au", "substrate_atoms": 72, "positions_from_the_learned_potential_A": [[3.03, 1.61, 6.83], [1.69, 0.33, 6.74], [4.43, 1.61, 8.02], [1.0, 0.58, 8.35], [1.98, 2.33, 8.58], [4.93, 6.4, 8.75], [2.61, 0.04, 9.52], [3.97, 4.04, 9.53], [3.5, 2.25, 9.67], [3.56, 5.88, 9.96], [0.11, 1.31, 10.53], [1.84, 5.13, 10.62], [2.62, 2.24, 11.4], [4.4, 6.09, 11.61], [1.03, 1.48, 12.23], [1.05, 5.06, 12.34], [0.28, 3.37, 12.4], [1.87, 7.17, 12.47], [4.47, 0.89, 13.22], [2.64, 4.85, 13.29], [3.58, 3.03, 13.55], [3.54, 6.64, 13.58], [0.13, 5.74, 14.01], [1.83, 1.99, 14.11], [2.82, 6.89, 15.29], [4.52, 3.14, 15.38], [1.11, 2.25, 15.82], [1.07, 5.86, 15.85], [2.01, 4.03, 16.11], [0.24, 0.57, 16.18], [2.78, 1.71, 16.92], [4.34, 5.51, 16.98], [3.63, 3.79, 17.07], [3.58, 7.39, 17.1], [0.27, 2.82, 17.82], [1.96, 6.61, 17.88], [2.75, 3.77, 18.79], [4.51, 0.14, 18.85], [1.13, 2.99, 19.57], [1.09, 6.59, 19.59], [0.37, 4.86, 19.69], [1.99, 1.24, 19.75], [4.53, 2.38, 20.49], [2.7, 6.34, 20.56], [3.64, 4.52, 20.82], [3.66, 0.71, 20.85], [0.19, 7.23, 21.28], [1.89, 3.48, 21.38], [2.94, 0.96, 22.56], [4.58, 4.63, 22.65], [1.18, 3.74, 23.09], [1.13, 7.35, 23.12], [2.07, 5.52, 23.38], [0.3, 2.06, 23.45], [2.84, 3.21, 24.2], [4.43, 7.01, 24.28], [3.67, 5.31, 24.32], [3.73, 1.47, 24.4], [0.31, 4.28, 25.06], [2.14, 0.69, 25.23], [2.88, 5.23, 26.05], [4.64, 1.65, 26.16], [1.18, 4.48, 26.68], [1.28, 0.68, 26.95], [0.72, 6.32, 27.11], [2.17, 2.86, 27.08], [4.83, 3.94, 27.9], [2.82, 0.57, 28.03], [3.81, 2.33, 28.21], [0.36, 1.31, 28.63], [3.0, 2.63, 29.8], [1.91, 1.0, 29.78], [0.78, 5.88, 41.26], [3.29, 5.88, 40.08], [0.78, 5.88, 38.49], [3.29, 5.88, 37.13], [0.79, 5.88, 35.66], [3.3, 5.88, 34.29], [0.78, 5.88, 32.68], [3.29, 5.96, 31.49], [2.5, 0.93, 41.26], [5.01, 0.93, 40.08], [2.5, 0.94, 38.49], [5.01, 0.94, 37.13], [2.49, 0.94, 35.68], [4.98, 0.94, 34.32], [2.4, 0.93, 32.79], [4.9, 0.94, 31.57], [4.15, 3.4, 41.26], [1.64, 3.4, 40.08], [4.15, 3.41, 38.49], [1.64, 3.41, 37.13], [4.16, 3.42, 35.68], [1.68, 3.42, 34.27], [4.24, 3.46, 32.76], [1.71, 3.47, 31.49]], "relaxed_positions_A": [[3.03, 1.61, 6.83], [1.69, 0.33, 6.74], [4.43, 1.61, 8.02], [1.0, 0.58, 8.35], [1.98, 2.33, 8.58], [4.93, 6.4, 8.75], [2.61, 0.04, 9.52], [3.97, 4.04, 9.53], [3.5, 2.25, 9.67], [3.56, 5.88, 9.96], [0.11, 1.31, 10.53], [1.84, 5.13, 10.62], [2.62, 2.24, 11.4], [4.4, 6.09, 11.61], [1.03, 1.48, 12.23], [1.05, 5.06, 12.34], [0.28, 3.37, 12.4], [1.87, 7.17, 12.47], [4.47, 0.89, 13.22], [2.64, 4.85, 13.29], [3.58, 3.03, 13.55], [3.54, 6.64, 13.58], [0.13, 5.74, 14.01], [1.83, 1.99, 14.11], [2.82, 6.89, 15.29], [4.52, 3.14, 15.38], [1.11, 2.25, 15.82], [1.07, 5.86, 15.85], [2.01, 4.03, 16.11], [0.24, 0.57, 16.18], [2.78, 1.71, 16.92], [4.34, 5.51, 16.98], [3.63, 3.79, 17.07], [3.58, 7.39, 17.1], [0.27, 2.82, 17.82], [1.96, 6.61, 17.88], [2.75, 3.77, 18.79], [4.51, 0.14, 18.85], [1.13, 2.99, 19.57], [1.09, 6.59, 19.59], [0.37, 4.86, 19.69], [1.99, 1.24, 19.75], [4.53, 2.38, 20.49], [2.7, 6.34, 20.56], [3.64, 4.52, 20.82], [3.66, 0.71, 20.85], [0.19, 7.23, 21.28], [1.89, 3.48, 21.38], [2.94, 0.96, 22.56], [4.58, 4.63, 22.65], [1.18, 3.74, 23.09], [1.13, 7.35, 23.12], [2.07, 5.52, 23.38], [0.3, 2.06, 23.45], [2.85, 3.2, 24.19], [4.42, 7.0, 24.28], [3.66, 5.3, 24.34], [3.73, 1.46, 24.42], [0.33, 4.29, 25.07], [2.13, 0.72, 25.25], [2.87, 5.24, 26.05], [4.64, 1.65, 26.14], [1.16, 4.5, 26.72], [1.27, 0.71, 26.98], [0.71, 6.34, 27.12], [2.15, 2.88, 27.1], [4.8, 3.96, 27.9], [2.81, 0.58, 28.03], [3.78, 2.35, 28.25], [0.35, 1.34, 28.63], [2.99, 2.63, 29.84], [1.89, 0.98, 29.85], [0.71, 5.94, 41.31], [3.22, 5.94, 40.12], [0.71, 5.94, 38.54], [3.22, 5.95, 37.17], [0.73, 5.91, 35.68], [3.24, 5.91, 34.33], [0.69, 5.94, 32.72], [3.18, 6.02, 31.52], [2.43, 0.99, 41.31], [4.94, 0.99, 40.12], [2.43, 1.0, 38.54], [4.94, 1.0, 37.17], [2.4, 0.96, 35.71], [4.89, 0.97, 34.38], [2.29, 1.01, 32.84], [4.8, 0.98, 31.64], [4.08, 3.46, 41.31], [1.57, 3.46, 40.12], [4.08, 3.47, 38.54], [1.57, 3.47, 37.17], [4.12, 3.45, 35.71], [1.64, 3.44, 34.32], [4.18, 3.51, 32.83], [1.64, 3.56, 31.54]], "largest_force_eV_per_A": 0.053}, "notes_on_the_results": {"warnings": ["LiTa₃O₈'s bare levels, and so the dipole, are those of its partly filled plane, and may be far from a real surface's. So may the line-up, where the crystals hardly bond."]}, "run_times": ["structure search with the learned potential PET-MAD and D3 (96 atoms): 171 s on 16 vCPUs (Intel Xeon).", "r²SCAN+rVV10 potentials and edges of a bulk crystal in our DFT code (24 atoms): 10 s on 16 vCPUs (AMD EPYC).", "HSE06 band edges of a bulk crystal in our DFT code (24 atoms): 12 s on 60 vCPUs (AMD EPYC).", "r²SCAN+rVV10 relaxation of a slab in our DFT code, 5 runs (24 to 96 atoms): 37 to 317 s each on 16 vCPUs (AMD EPYC, Intel Xeon).", "r²SCAN+rVV10 single point of a slab in our DFT code, 5 runs (24 to 96 atoms): 47 to 156 s each on 16 vCPUs (AMD EPYC, Intel Xeon)."]}